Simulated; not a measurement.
{"what": "One Ar atom of 25 eV hits Si(100)-(2×1), with one OH and one H on each dimer, and every OH on the same side of the row, after 3.4 exchanges per nm² of OH for F, along the normal, as an ion from a plasma would", "aimed_at": "point 1 of an evenly scattered sequence", "series": "Other records change one of the energy, the projectile, the angle, the aim and the surface.", "method": "Born–Oppenheimer dynamics on r²SCAN forces from plane-wave PAW DFT in VASP, at a cutoff of 400 eV, with the PAW files Si_GW, H_GW, F_GW_new and Ar_GW, the Γ point, Gaussian smearing of 0.08 eV and no dipole correction. Our script moved the atoms by velocity Verlet, with a varying time step. The slab was relaxed in r²SCAN, to forces of 0.02 eV/Å, and starts at rest, with no thermal or zero-point motion. The Ar arrives as a neutral atom with 25 eV far from the surface, and stands for an ion that has been neutralised on its way in. The atoms at the slab's back are on weak springs, with friction and a mass of at least 16 daltons, so that they take up the shock as a deep solid would. Atoms over 6.1 Å to the side of the first contact have a weaker friction, which takes up what would have spread sideways, unless the projectile has touched them or they're off their sites. Spin-polarised states are tried as atoms come loose. They're also tried every 70 steps while a bond is broken. From 406 fs on, up to 32 more trials come every four steps while a recoil of B, C, N, O, S, Se, Mo or W that has been torn from its bonds has no moment, or has come back with a high spin (when a lower one is tried), and up to 20 of them every ten steps while a bond is broken and there's no spin. A torn recoil counts as loose. If a trial's state is lower, and the atom or group that gains the moment is loose, that gets the difference back as motion, having been pulled back by too high a state. Otherwise the difference is lost. Whatever comes clear of the slab is taken out of the cell, and its energy is corrected for the rest of its way by calculating it and the slab apart. The run ends 60 fs after the last atom had 1 eV or was on its way out, or at a limit of time or steps. It goes on for up to 510 fs after the hardest collision while a halogen, or a projectile heavier than He, is driven in and most of the energy is potential, since it may then rebound. If a bond has changed, an atom other than H is over 2 Å from its place, or the slab has gained or lost an atom, it's then relaxed with its back held, which is a sudden quench.", "surface": "The slab was cut from the bulk crystal, with 7 atomic layers and an H-capped back. The lowest 2 layers and their H are held. The best arrangements from annealing with the learned potential PET-MAD-S were at most 0.01 eV lower in DFT. The modified layer is the lowest of 6,954 structures that a search on learned potentials tried, of which r²SCAN+rVV10 in our DFT code relaxed and ranked the best. It needn't be the form that a plasma leaves. For this impact it was repeated sideways, to 2 times the area and thickened by 2.7 Å of its crystal. The cell is Si₁₄₄F₈H₄₀, over 236 Å², and 13.1 Å thick. Here only 64 atoms count as its back, and the rest are free. Before the impact, as judged by distance, 8 of the cell's 8 F atoms are already bonded to the host (as 8 SiF).", "known_errors": "This is one trajectory, and no yield or mean. The first collision changes smoothly with the aim and the energy, but what leaves and what damage stays can change wholly with a shift of a few tenths of an Å, as a real surface's vibrations would bring. The surface is undamaged, where one under a plasma is soon disordered. The electrons stay in their ground state, so an ion's neutralisation energy and any heating of the electrons are left out. Along the part of its path that lies no more than 1 Å outside the slab, Lindhard and Scharff's formula puts the projectile's loss to them at 1.9 eV (7% of its energy), which is only a rough guide for so slow an atom. The usual cells' sizes and frictions were tested with the learned potential NEP89 and a ZBL repulsion, on 780 impacts of Ar at 25 to 75 eV on 13 surfaces, against cells of about 800 to 1,500 atoms, which for the amorphous ones were wider but no deeper. The projectile's fate was the same in 97%, and the energy that it kept differed by a mean 0.4% of the impact's. Where either cell lost an atom off its top, both lost as many in about 70%. The counts of broken bonds differed by 28% of their mean. This sort of impact hasn't been checked against measurements.", "depths": "Depths count down from the host's top, which is the highest atom of its own elements in the slab at rest, outside any loose molecule, and are negative above that. Bonds are judged by distance.", "first_atoms_near_the_line_of_flight_in_r²SCAN": [{"atom": "H", "depth_Å": -1.4, "off_the_line_by_Å": 1.55, "bonded_to": "1 Si", "its_shortest_bond_Å": 1.49, "Bader_charge_e": -0.6}, {"atom": "Si", "depth_Å": 0.0, "off_the_line_by_Å": 1.87, "bonded_to": "3 Si and 1 H", "its_shortest_bond_Å": 1.49, "Bader_charge_e": 0.75}, {"atom": "Si", "depth_Å": 1.22, "off_the_line_by_Å": 0.94, "bonded_to": "4 Si", "its_shortest_bond_Å": 2.35}, {"atom": "Si", "depth_Å": 2.47, "off_the_line_by_Å": 1.43, "bonded_to": "4 Si", "its_shortest_bond_Å": 2.37}], "outcome_in_r²SCAN": "The Ar is reflected, and keeps 2.46 eV (9.8% of its energy). Nothing else leaves within 428 fs. No bond is left broken or new.", "the_trajectory_in_r²SCAN": {"fs": 428, "steps": 353, "the_projectile's_greatest_depth_Å": 1.18, "its_closest_approaches_Å": {"F": 2.62, "H": 1.97, "Si": 1.76}, "falls_to_a_lower_electronic_state": ["0.15 eV at 89 fs", "0.13 eV at 263 fs"], "what_came_clear": [{"what": "Ar", "through": "the top", "clear_after_fs": 300, "kinetic_energy_far_away_eV": 2.46, "degrees_from_the_normal": 23, "turned_by_degrees": 157, "cost_of_the_rest_of_its_way_when_taken_out_eV": 0.02}], "greatest_kinetic_energy_of_one_of_the_slab's_atoms_eV": {"Si": {"in_the_trajectory": 3.33, "from_a_head-on_collision_of_two_free_atoms": 24.24}, "H": {"in_the_trajectory": 1.14, "from_a_head-on_collision_of_two_free_atoms": 2.4}, "F": {"in_the_trajectory": 1.18, "from_a_head-on_collision_of_two_free_atoms": 21.84}}, "where_the_energy_is_at_the_end_eV": {"the_motion_of_all_that_left": 2.46, "the_motion_of_all_that_stayed": 8.97, "potential_energy": 8.41, "taken_up_by_friction": 5.13, "lost_in_changes_of_electronic_state": 0.28, "lost_by_the_total's_error": -0.26}, "some_steps": {"columns": ["fs", "the projectile's depth, Å", "its kinetic energy, eV", "its nearest atom, Å", "the slab's kinetic energy, eV", "the potential energy, eV"], "rows": [[1.2, -3.94, 25.01, "H 2.97", 0.0, -0.01], [7.1, -3.29, 24.93, "H 2.46", 0.0, 0.07], [13.0, -2.64, 24.51, "H 2.06", 0.03, 0.46], [19.1, -1.99, 23.52, "H 2.01", 0.32, 1.16], [25.2, -1.34, 22.16, "Si 2.40", 0.58, 2.26], [31.7, -0.7, 19.19, "Si 2.17", 0.52, 5.31], [39.5, -0.02, 13.83, "Si 1.77", 2.73, 8.45], [40.8, 0.08, 13.02, "Si 1.76", 3.29, 8.69], [88.6, 1.14, 2.03, "Si 2.38", 7.47, 15.44], [158.9, 0.36, 1.66, "H 2.71", 5.82, 16.77], [218.5, -1.26, 2.33, "H 2.90", 8.02, 13.18], [289.9, -3.53, 2.48, "F 3.44", 9.47, 10.49], [330.7, null, null, null, 9.51, 9.84], [411.3, null, null, null, 8.4, 9.42]]}}, "the_hardest_collision": {"about": "The step with the greatest force on the projectile, before anything had left. Its potential energy counts from the slab at rest and the projectile far away, and is a single point in each method on r²SCAN's structures. ", "fs": 40.8, "depth_Å": 0.08, "nearest_atom": "Si", "distance_Å": 1.76, "r²SCAN_force_eV_per_Å": 17.6, "the_projectile's_kinetic_energy_eV": 13.02, "potential_energy_eV": {"r²SCAN": 8.69, "r²SCAN+rVV10": 8.51, "PBEsol": 7.98, "RPBE": 9.1}, "the_methods'_spread": "1.12 eV, which is 4% of the impact's energy"}, "starting_structure": {"about": "36 atoms at and beneath the first contact, relaxed in r²SCAN. All places are in Cartesian Å, with x and y from the aim, and z from the host's top. The line of flight crosses x = y = 0 at z = 3.46.", "cell": [[10.872, 10.872, 0.0], [-10.872, 10.872, 0.0], [0.0, 0.0, 27.1]], "r²SCAN_gap_on_these_k-points_eV": 1.24, "atoms": ["F 1.24 2.34 1.47", "F 1.44 -3.30 1.46", "F -3.99 2.13 1.46", "F -4.20 -3.10 1.47", "H -1.52 -0.34 1.40", "H 4.20 -0.62 1.39", "H -1.23 4.81 1.39", "Si -1.87 0.01 0.00", "Si -0.88 4.45 -0.01", "Si 4.56 -0.98 -0.01", "Si 0.83 2.75 -0.04", "Si -4.61 -2.69 -0.04", "Si -3.58 1.72 -0.04", "Si 1.86 -3.72 -0.04", "Si -0.09 0.94 -1.22", "Si -2.80 -1.77 -1.22", "Si 2.64 3.67 -1.22", "Si 2.78 -1.91 -1.23", "Si -2.66 3.53 -1.23", "Si 0.05 -4.64 -1.23", "Si -5.39 0.80 -1.23", "Si 5.48 0.80 -1.23", "Si 1.34 -0.48 -2.47", "Si -1.37 -3.20 -2.47", "Si 4.06 2.23 -2.47", "Si -1.37 2.23 -2.71", "Si -4.09 -0.49 -2.71", "Si 1.35 4.95 -2.71", "Si 4.06 -3.21 -2.71", "Si -0.01 -1.85 -3.86", "Si 2.70 0.88 -3.86", "Si -2.73 0.87 -4.04", "Si -0.01 3.59 -4.04", "Si -1.34 -0.52 -5.31", "Si 1.37 2.20 -5.31", "Si 1.32 -3.18 -5.30"]}, "run_times": ["r²SCAN relaxation in VASP (192 atoms): 2,140 s on 32 vCPUs (AMD EPYC).", "single points of a free atom or molecule in VASP, in several spin states (r²SCAN) (1 atoms): 32 s on 16 vCPUs (AMD EPYC).", "a leg of a r²SCAN trajectory in VASP, 7 runs (193 atoms): 1,825 to 7,704 s each on 32 vCPUs (AMD EPYC, Intel Xeon).", "single points in VASP (r²SCAN, r²SCAN+rVV10, PBEsol, RPBE), 2 runs (192 to 193 atoms): 496 to 564 s each on 32 vCPUs (Intel Xeon).", "single points of a free atom or molecule in VASP, in several spin states (r²SCAN, r²SCAN+rVV10, PBEsol, RPBE) (1 atoms): 54 s on 16 vCPUs (AMD EPYC).", "r²SCAN single point in VASP, with Bader's charges by critic2 (192 atoms): 245 s on 32 vCPUs (AMD EPYC)."]}